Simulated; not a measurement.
{"material": "I4₁/a SrAu₂O₄(110) on C2/c ZrMo₂O₈(001)", "family": "junctions of semiconductors and insulators", "design": {"substrate": "ZrMo2O8", "film": "SrAu2O4", "fit": 1}, "method": "One abrupt interface between two stoichiometric slabs in vacuum, at 0 K, with the film strained to the substrate. Indices are on the axes of each space group's standard setting. Each crystal was relaxed beforehand in r²SCAN+rVV10 in VASP. The learned potential PET-MAD ranked its faces and endings, and with D3 chose the arrangement, and but for magnetic metals and some other magnets set the film's thinning and inner displacements and each slab's far face, which DFT holds as they are. r²SCAN+rVV10 in our DFT code (PAW, 480 eV, dipole correction) relaxed up to 6 Å on each side of the interface, and the same atoms of each slab alone, for up to three pairs of endings. The values are those of the pair with the highest work of separation less the cost of its two cuts, which is the potential's less what the bare slabs gain in DFT. Band edges are those of the unstrained bulk crystals in HSE06, plus any spin–orbit shift from r²SCAN in VASP, lined up by the atoms' potentials in each slab's middle, and followed to the interface along any field there.", "check_against_measurements": {"summary": "The valence offsets were compared with published measurements on 103 pairs, whatever face was measured, and the conduction offsets on 40, many of them derived from measured gaps. They were 0.91 and 0.93 eV off (root mean square). Half of the valence offsets were within 0.38 eV, but 19 missed by over 1 eV, and the worst by 3.9 eV. Sorted afterwards, those with a face that is said to be made neutral by a partly filled plane, or with a warning of a field, did no better than predicting no change, and those with a gap of over 6 eV were about 1.2 eV off. The work and the dipole are unchecked. About a fifth of the library was added after this comparison: most of its magnets, ordered alloys and semimetals, every crystal of over 24 atoms, and those with Pr, Nd or a noble gas.", "properties": {"valence offset": {"bar": "missed, with a mean error in a change of 0.92 eV, against a bar of 0.35 and 1.76 for predicting no change", "least_change_taken_as_resolved": "0.95 eV"}, "conduction offset": {"bar": "missed, with a mean error in a change of 0.70 eV, against a bar of 0.35 and 1.42 for predicting no change", "least_change_taken_as_resolved": "0.95 eV"}}}, "known_limit": "Our DFT code often warns that a k-mesh, which is shifted off Γ, lacks the crystal's symmetry. For 107 bulk crystals with that warning, the HSE06 gaps were within 0.1 eV of VASP's. Its effect on the slabs is untested.", "warnings": ["Nothing tests how far the two crystals would react in time, or whether this interface could be grown. Other faces, endings or oxygen contents can give very different values."], "caution": "Some of these results are doubtful; see the notes after them.", "substrate": {"formula": "ZrMo2O8", "space_group": "C2/c", "lattice_lengths_A": [11.479, 7.852, 7.46], "face": "(001)", "cells_in_the_ending": 1, "outer_planes_before_relaxing": "O₂, O₂ at 0.8 Å, ZrMo₂ at 1.2 Å, O₂ at 1.6 Å", "on_the_relaxed_bare_face": "each element's outermost atom lies at a depth of 0.0 Å for O, 1.2 Å for Zr and 1.2 Å for Mo", "hse06_gap_eV": 4.33, "r2scan_rvv10_gap_without_spin_orbit_coupling_eV": 3.3, "spin_orbit_coupling_included": true, "bare_ionisation_energy_eV": 9.1, "bare_electron_affinity_eV": 4.77}, "film": {"formula": "SrAu2O4", "space_group": "I4_1/a", "lattice_lengths_A": [6.176, 6.176, 10.201], "face": "(110)", "cells_in_the_ending": 1, "outer_planes_before_relaxing": "Au, O₂ at 0.7 Å, SrO at 1.2 Å, O at 1.7 Å (the cut goes through a plane of Au₂, and leaves it partly filled, with Au)", "on_the_relaxed_bare_face": "each element's outermost atom lies at a depth of 0.0 Å for O, 0.0 Å for Au and 0.8 Å for Sr", "note": "The lattice lengths are the unstrained crystal's, and the bare levels the strained film's.", "hse06_gap_eV": 3.13, "r2scan_rvv10_gap_without_spin_orbit_coupling_eV": 1.93, "spin_orbit_coupling_included": true, "bare_ionisation_energy_eV": 6.66, "bare_electron_affinity_eV": 3.54}, "fit": "2 cells of SrAu₂O₄(110) on 2 of ZrMo₂O₈(001), with [1-1-1] along [1-10], in 90.1 Å² and 258 atoms; the film is strained by +3.7% and −2.4% in the plane and −0.4% along its normal", "values": {"valence_offset_eV": 1.37, "conduction_offset_eV": 0.17, "work_of_separation_J_per_m2": 1.5, "shortest_distance_across_A": 1.84, "interface_dipole_eV": -1.06, "alignment": "staggered (type II), with the lower conduction edge in ZrMo₂O₈ and the higher valence edge in SrAu₂O₄"}, "standard_errors": {}, "definitions": {"valence_offset_eV": "The film's valence edge less the substrate's.", "conduction_offset_eV": "The film's conduction edge less the substrate's.", "work_of_separation_J_per_m2": "The energy to part the interface into two relaxed slabs, with the film still strained.", "shortest_distance_across_A": "The shortest distance between an atom of the substrate and one of the film.", "interface_dipole_eV": "How far joining raises the film's levels against the substrate's, from where a common vacuum level puts them."}, "search": ["the learned potential PET-MAD, with D3's dispersion, relaxed 32 placings, and has a work of separation of 1.49 J/m² for this one", "ZrMo₂O₈ ends, before relaxing and in one cell of its face, in O₂, O₂ at 0.8 Å, ZrMo₂ at 1.2 Å, O₂ at 1.6 Å", "SrAu₂O₄ ends, before relaxing and in one cell of its face, in Au, O₂ at 0.7 Å, SrO at 1.2 Å, O at 1.7 Å (the cut goes through a plane of Au₂, and leaves it partly filled, with Au)"], "other_endings": [], "bonding": "shortest distance across 1.84 Å (O–Mo, the film's atom first); contacts within 1.17 times their covalent radii and 0.7 Å of both atoms' shortest: O–Mo 1.1 per nm² at 1.84 Å, O–Zr 2.2 per nm² at 2.02–2.13 Å, Au–O 3.3 per nm² at 2.02–2.12 Å, Sr–O 5.5 per nm² at 2.42–2.91 Å", "structure": {"cell_A": [[6.954, 0.0, 0.0], [-1.913, 12.962, 0.0], [0.0, 0.0, 51.84]], "symbols": "O O O O Mo Zr Mo O O O O O O O O Mo Zr Mo O O O O O O O O Mo Zr Mo O O O O O O O O Mo Zr Mo O O O O O O O O Mo Zr Mo O O O O O O O O Mo Zr Mo O O O O O O O O Mo Zr Mo O O O O O O O O Mo Zr Mo O O O O O O O O Mo Zr Mo O O O O O O O O Mo Zr Mo O O O O O O O O Mo Zr Mo O O O O O O O O Mo Zr Mo O O O O Au O O Sr O O Au Au O O Sr O O Au Au O O Sr O O Au Au O O Sr O O Au Au O O Sr O O Au Au O O Sr O O Au Au O O Sr O O Au Au O O Sr O O Au Au O O Sr O O Au Au O O Sr O O Au Au O O Sr O O Au Au O O Sr O O Au Au O O Sr O O Au Au O O Sr O O Au Au O O Sr O O Au Au O O Sr O O Au Au O O Sr O O Au Au O O Sr O O Au", "substrate_atoms": 132, "positions_from_the_learned_potential_A": [[4.47, 0.0, 6.79], [0.13, 1.48, 6.95], [5.86, 3.84, 7.74], [1.57, 4.08, 7.57], [1.29, 12.9, 8.03], [1.99, 6.14, 8.02], [0.29, 2.9, 8.05], [4.04, 5.75, 7.76], [2.8, 1.54, 8.41], [0.14, 5.94, 9.22], [6.6, 1.32, 9.27], [0.45, 3.37, 10.01], [2.42, 5.29, 10.04], [3.98, 3.04, 10.64], [5.2, 5.46, 10.83], [6.64, 1.82, 11.16], [0.35, 5.13, 11.19], [3.69, 4.6, 11.2], [5.27, 0.74, 11.46], [0.99, 0.94, 11.76], [-0.49, 3.33, 12.25], [2.0, 4.55, 12.36], [4.19, 4.44, 13.14], [-0.27, 5.66, 13.25], [2.69, 1.52, 13.8], [5.38, 1.75, 14.07], [2.48, 4.36, 14.28], [5.84, 3.8, 14.33], [4.01, 0.65, 14.38], [0.97, 3.49, 14.58], [2.16, 5.92, 14.85], [3.81, 3.69, 15.4], [5.85, 5.58, 15.52], [4.01, 1.17, 16.29], [6.05, 3.05, 16.4], [0.75, 0.83, 16.95], [1.94, 3.25, 17.23], [5.84, 6.09, 17.43], [4.02, 2.94, 17.48], [0.42, 2.38, 17.53], [4.48, 4.99, 17.74], [0.22, 5.22, 18.01], [3.18, 1.09, 18.56], [5.67, 2.3, 18.67], [0.9, 2.19, 19.45], [3.39, 3.41, 19.56], [2.04, 5.92, 19.81], [4.67, 5.99, 20.46], [6.14, 2.11, 20.58], [2.52, 1.63, 20.6], [3.21, 4.98, 20.58], [4.61, 1.22, 21.09], [5.89, 3.66, 21.17], [0.48, 1.42, 21.66], [2.38, 3.42, 21.69], [2.95, 5.53, 22.41], [2.66, 0.92, 22.7], [0.1, 5.11, 23.18], [5.71, 1.19, 23.64], [2.35, 3.94, 23.6], [0.72, 0.71, 23.84], [4.29, 0.2, 23.22], [1.09, 2.75, 24.05], [3.79, 3.22, 24.2], [2.24, 5.33, 24.7], [1.73, 12.64, 24.84], [0.04, 6.48, 6.79], [2.65, 7.96, 6.95], [1.42, 10.32, 7.74], [4.09, 10.56, 7.57], [5.73, 6.42, 8.03], [4.51, 12.62, 8.02], [2.81, 9.39, 8.05], [-0.4, 12.23, 7.76], [5.32, 8.02, 8.41], [2.66, 12.42, 9.22], [2.17, 7.81, 9.27], [2.97, 9.85, 10.01], [4.94, 11.77, 10.04], [-0.46, 9.52, 10.64], [0.77, 11.94, 10.83], [2.21, 8.3, 11.16], [2.87, 11.61, 11.19], [-0.74, 11.08, 11.2], [0.84, 7.22, 11.46], [3.51, 7.42, 11.76], [2.03, 9.81, 12.25], [4.52, 11.03, 12.36], [-0.25, 10.92, 13.14], [2.25, 12.14, 13.25], [5.21, 8.0, 13.8], [0.94, 8.23, 14.07], [5.0, 10.85, 14.28], [1.41, 10.28, 14.33], [-0.42, 7.14, 14.38], [3.49, 9.97, 14.58], [4.68, 12.4, 14.85], [-0.63, 10.18, 15.4], [1.41, 12.06, 15.52], [-0.42, 7.65, 16.29], [1.62, 9.53, 16.4], [3.27, 7.31, 16.95], [4.46, 9.73, 17.23], [1.41, 12.57, 17.43], [-0.41, 9.42, 17.48], [2.94, 8.86, 17.53], [0.05, 11.47, 17.74], [2.74, 11.7, 18.01], [5.7, 7.57, 18.56], [1.24, 8.78, 18.67], [3.42, 8.67, 19.45], [-1.04, 9.89, 19.56], [4.56, 12.22, 20.21], [0.29, 12.48, 20.4], [1.7, 8.56, 20.58], [5.09, 8.07, 20.66], [-1.04, 11.35, 20.72], [0.23, 7.63, 20.88], [1.26, 10.09, 21.16], [3.07, 8.03, 21.73], [5.3, 9.81, 21.9], [-0.95, 11.88, 22.68], [5.37, 7.43, 22.82], [2.88, 11.71, 22.52], [1.1, 7.62, 23.81], [5.27, 10.37, 23.8], [3.31, 7.13, 23.77], [-0.51, 6.45, 24.01], [3.89, 9.32, 24.06], [-0.32, 9.71, 24.72], [4.76, 11.8, 24.77], [4.72, 5.88, 24.53], [1.43, 3.86, 45.05], [2.82, 2.58, 44.79], [0.56, 12.05, 44.29], [4.16, 5.16, 43.92], [4.58, 1.03, 43.65], [0.07, 0.02, 43.34], [6.3, 1.78, 42.96], [2.82, 1.7, 43.0], [5.49, 3.58, 42.44], [1.1, 2.49, 42.27], [0.57, 5.09, 41.96], [3.26, 4.92, 41.59], [2.91, 0.74, 41.24], [4.78, 0.18, 40.77], [4.31, 3.42, 40.81], [4.75, 12.6, 40.3], [5.36, 1.93, 39.98], [1.06, 1.81, 39.75], [0.59, 4.33, 39.4], [3.13, 3.28, 39.18], [2.33, 5.03, 38.64], [5.81, 5.03, 38.63], [2.48, 0.3, 38.09], [3.11, 12.21, 37.87], [4.55, 1.8, 37.56], [0.26, 1.67, 37.27], [5.9, 3.96, 36.94], [0.83, 3.41, 36.46], [1.3, 0.17, 36.46], [2.72, 2.87, 35.98], [0.45, 11.64, 35.65], [4.06, 5.03, 35.36], [4.54, 1.09, 35.06], [0.13, 0.04, 34.83], [6.28, 1.79, 34.29], [2.81, 1.79, 34.29], [5.48, 3.55, 33.74], [1.07, 2.49, 33.52], [0.59, 5.04, 33.21], [3.25, 4.91, 32.92], [2.9, 0.72, 32.59], [4.79, 0.17, 32.11], [4.3, 3.41, 32.11], [4.76, 12.59, 31.64], [5.36, 1.92, 31.3], [1.05, 1.83, 31.04], [0.62, 4.39, 30.71], [3.13, 3.31, 30.49], [2.36, 5.07, 29.94], [5.84, 5.07, 29.91], [2.3, 0.2, 29.57], [3.05, 12.2, 29.26], [4.63, 1.84, 28.93], [0.24, 1.68, 28.6], [5.99, 4.02, 28.21], [0.89, 3.37, 27.77], [1.32, 0.21, 27.83], [2.8, 2.74, 27.33], [0.5, 11.68, 27.17], [4.06, 4.83, 26.58], [5.0, 1.22, 26.64], [1.1, 0.8, 25.84], [3.15, 1.25, 26.04], [0.47, 10.34, 45.05], [1.86, 9.06, 44.79], [1.52, 5.56, 44.29], [3.21, 11.64, 43.92], [3.62, 7.51, 43.65], [-0.88, 6.5, 43.34], [5.34, 8.26, 42.96], [1.86, 8.18, 43.0], [4.53, 10.06, 42.44], [0.14, 8.97, 42.27], [-0.39, 11.57, 41.96], [2.3, 11.4, 41.59], [1.95, 7.22, 41.24], [3.83, 6.66, 40.77], [3.36, 9.9, 40.81], [5.71, 6.12, 40.3], [4.4, 8.41, 39.98], [0.11, 8.29, 39.75], [-0.37, 10.81, 39.4], [2.17, 9.76, 39.18], [1.37, 11.51, 38.64], [4.85, 11.51, 38.63], [1.52, 6.79, 38.09], [4.07, 5.73, 37.87], [3.59, 8.28, 37.56], [-0.7, 8.15, 37.27], [4.94, 10.44, 36.94], [-0.13, 9.89, 36.46], [0.35, 6.65, 36.46], [1.76, 9.35, 35.98], [1.4, 5.16, 35.65], [3.11, 11.51, 35.36], [3.59, 7.57, 35.06], [-0.83, 6.52, 34.83], [5.33, 8.27, 34.29], [1.85, 8.27, 34.29], [4.52, 10.03, 33.74], [0.11, 8.97, 33.52], [-0.37, 11.52, 33.21], [2.3, 11.39, 32.92], [1.94, 7.2, 32.59], [3.83, 6.65, 32.11], [3.35, 9.89, 32.11], [5.71, 6.11, 31.64], [4.4, 8.4, 31.3], [0.08, 8.24, 30.97], [-0.42, 10.73, 30.73], [2.18, 9.72, 30.48], [1.32, 11.45, 30.0], [4.81, 11.48, 29.97], [1.52, 6.82, 29.38], [4.1, 5.72, 29.1], [3.6, 8.25, 28.72], [-0.72, 8.08, 28.37], [4.9, 10.42, 28.25], [-0.16, 9.92, 27.78], [0.52, 6.62, 27.67], [1.74, 9.48, 27.25], [1.67, 5.1, 27.22], [3.14, 11.69, 26.78], [3.01, 7.64, 25.83], [-0.31, 6.46, 25.86], [1.39, 8.7, 25.46]], "relaxed_positions_A": [[4.47, 0.0, 6.79], [0.13, 1.48, 6.95], [5.86, 3.84, 7.74], [1.57, 4.08, 7.57], [1.29, 12.9, 8.03], [1.99, 6.14, 8.02], [0.29, 2.9, 8.05], [4.04, 5.75, 7.76], [2.8, 1.54, 8.41], [0.14, 5.94, 9.22], [6.6, 1.32, 9.27], [0.45, 3.37, 10.01], [2.42, 5.29, 10.04], [3.98, 3.04, 10.64], [5.2, 5.46, 10.83], [6.64, 1.82, 11.16], [0.35, 5.13, 11.19], [3.69, 4.6, 11.2], [5.27, 0.74, 11.46], [0.99, 0.94, 11.76], [-0.49, 3.33, 12.25], [2.0, 4.55, 12.36], [4.19, 4.44, 13.14], [-0.27, 5.66, 13.25], [2.69, 1.52, 13.8], [5.38, 1.75, 14.07], [2.48, 4.36, 14.28], [5.84, 3.8, 14.33], [4.01, 0.65, 14.38], [0.97, 3.49, 14.58], [2.16, 5.92, 14.85], [3.81, 3.69, 15.4], [5.85, 5.58, 15.52], [4.01, 1.17, 16.29], [6.05, 3.05, 16.4], [0.75, 0.83, 16.95], [1.94, 3.25, 17.23], [5.84, 6.09, 17.43], [4.02, 2.94, 17.48], [0.42, 2.38, 17.53], [4.48, 4.99, 17.74], [0.22, 5.22, 18.01], [3.18, 1.09, 18.56], [5.67, 2.3, 18.67], [0.9, 2.19, 19.45], [3.39, 3.41, 19.56], [2.03, 5.91, 19.84], [4.66, 6.0, 20.44], [6.13, 2.11, 20.58], [2.52, 1.62, 20.61], [3.21, 4.97, 20.59], [4.61, 1.22, 21.08], [5.86, 3.66, 21.16], [0.47, 1.44, 21.66], [2.37, 3.43, 21.69], [3.0, 5.52, 22.42], [2.66, 0.92, 22.7], [0.13, 5.11, 23.17], [5.7, 1.19, 23.62], [2.36, 3.95, 23.61], [0.71, 0.73, 23.86], [4.28, 0.18, 23.23], [1.08, 2.76, 24.06], [3.8, 3.22, 24.18], [2.27, 5.32, 24.71], [1.73, 12.6, 24.84], [0.04, 6.48, 6.79], [2.65, 7.96, 6.95], [1.42, 10.32, 7.74], [4.09, 10.56, 7.57], [5.73, 6.42, 8.03], [4.51, 12.62, 8.02], [2.81, 9.39, 8.05], [-0.4, 12.23, 7.76], [5.32, 8.02, 8.41], [2.66, 12.42, 9.22], [2.17, 7.81, 9.27], [2.97, 9.85, 10.01], [4.94, 11.77, 10.04], [-0.46, 9.52, 10.64], [0.77, 11.94, 10.83], [2.21, 8.3, 11.16], [2.87, 11.61, 11.19], [-0.74, 11.08, 11.2], [0.84, 7.22, 11.46], [3.51, 7.42, 11.76], [2.03, 9.81, 12.25], [4.52, 11.03, 12.36], [-0.25, 10.92, 13.14], [2.25, 12.14, 13.25], [5.21, 8.0, 13.8], [0.94, 8.23, 14.07], [5.0, 10.85, 14.28], [1.41, 10.28, 14.33], [-0.42, 7.14, 14.38], [3.49, 9.97, 14.58], [4.68, 12.4, 14.85], [-0.63, 10.18, 15.4], [1.41, 12.06, 15.52], [-0.42, 7.65, 16.29], [1.62, 9.53, 16.4], [3.27, 7.31, 16.95], [4.46, 9.73, 17.23], [1.41, 12.57, 17.43], [-0.41, 9.42, 17.48], [2.94, 8.86, 17.53], [0.05, 11.47, 17.74], [2.74, 11.7, 18.01], [5.7, 7.57, 18.56], [1.24, 8.78, 18.67], [3.42, 8.67, 19.45], [-1.04, 9.89, 19.56], [4.55, 12.22, 20.2], [0.27, 12.49, 20.4], [1.71, 8.57, 20.58], [5.11, 8.06, 20.67], [-1.06, 11.35, 20.72], [0.24, 7.64, 20.88], [1.26, 10.1, 21.15], [3.08, 8.04, 21.73], [5.3, 9.82, 21.9], [-0.99, 11.91, 22.67], [5.38, 7.42, 22.79], [2.88, 11.71, 22.51], [1.14, 7.61, 23.76], [5.28, 10.38, 23.8], [3.32, 7.15, 23.77], [-0.49, 6.46, 24.0], [3.91, 9.31, 24.06], [-0.3, 9.7, 24.67], [4.77, 11.8, 24.79], [4.74, 5.92, 24.57], [1.43, 3.83, 45.03], [2.82, 2.54, 44.76], [0.57, 12.01, 44.26], [4.17, 5.13, 43.89], [4.58, 1.0, 43.62], [0.08, -0.02, 43.32], [6.3, 1.75, 42.94], [2.82, 1.67, 42.98], [5.49, 3.54, 42.41], [1.1, 2.46, 42.25], [0.57, 5.06, 41.94], [3.26, 4.89, 41.57], [2.91, 0.71, 41.21], [4.79, 0.15, 40.75], [4.32, 3.39, 40.79], [4.76, 12.57, 40.28], [5.36, 1.9, 39.96], [1.07, 1.77, 39.73], [0.59, 4.3, 39.38], [3.13, 3.25, 39.16], [2.33, 5.0, 38.61], [5.81, 5.0, 38.61], [2.48, 0.27, 38.07], [3.11, 12.18, 37.85], [4.55, 1.76, 37.54], [0.26, 1.63, 37.25], [5.9, 3.93, 36.91], [0.83, 3.38, 36.44], [1.31, 0.14, 36.44], [2.72, 2.83, 35.96], [0.45, 11.61, 35.63], [4.07, 5.0, 35.34], [4.55, 1.06, 35.03], [0.14, 0.0, 34.81], [6.29, 1.76, 34.27], [2.81, 1.76, 34.26], [5.48, 3.51, 33.72], [1.07, 2.46, 33.5], [0.6, 5.0, 33.19], [3.26, 4.87, 32.9], [2.9, 0.69, 32.57], [4.79, 0.14, 32.09], [4.31, 3.38, 32.09], [4.76, 12.56, 31.61], [5.36, 1.89, 31.28], [1.05, 1.79, 31.04], [0.62, 4.34, 30.69], [3.13, 3.27, 30.47], [2.36, 5.02, 29.93], [5.85, 5.03, 29.9], [2.32, 0.17, 29.55], [3.05, 12.17, 29.23], [4.63, 1.8, 28.91], [0.26, 1.66, 28.58], [6.0, 3.99, 28.19], [0.9, 3.35, 27.75], [1.33, 0.18, 27.82], [2.81, 2.73, 27.31], [0.46, 11.64, 27.12], [4.07, 4.79, 26.6], [5.01, 1.19, 26.61], [1.11, 0.81, 25.83], [3.16, 1.23, 26.04], [0.48, 10.31, 45.03], [1.86, 9.03, 44.76], [1.52, 5.53, 44.26], [3.21, 11.61, 43.89], [3.63, 7.48, 43.62], [-0.88, 6.47, 43.32], [5.34, 8.23, 42.94], [1.87, 8.15, 42.98], [4.53, 10.02, 42.41], [0.15, 8.94, 42.25], [-0.39, 11.54, 41.94], [2.3, 11.37, 41.57], [1.95, 7.19, 41.21], [3.83, 6.63, 40.75], [3.36, 9.87, 40.79], [5.71, 6.09, 40.28], [4.41, 8.38, 39.96], [0.11, 8.25, 39.73], [-0.36, 10.78, 39.38], [2.18, 9.73, 39.16], [1.37, 11.48, 38.61], [4.85, 11.48, 38.61], [1.53, 6.75, 38.07], [4.07, 5.7, 37.85], [3.59, 8.25, 37.54], [-0.7, 8.11, 37.25], [4.95, 10.41, 36.91], [-0.12, 9.86, 36.44], [0.35, 6.62, 36.44], [1.76, 9.32, 35.96], [1.41, 5.13, 35.63], [3.11, 11.48, 35.34], [3.59, 7.54, 35.03], [-0.82, 6.49, 34.81], [5.33, 8.24, 34.27], [1.86, 8.24, 34.26], [4.53, 9.99, 33.72], [0.11, 8.94, 33.5], [-0.36, 11.49, 33.19], [2.3, 11.35, 32.9], [1.95, 7.17, 32.57], [3.83, 6.62, 32.09], [3.35, 9.86, 32.09], [5.72, 6.07, 31.61], [4.41, 8.37, 31.28], [0.09, 8.22, 30.98], [-0.42, 10.7, 30.7], [2.18, 9.69, 30.46], [1.32, 11.42, 29.98], [4.81, 11.46, 29.94], [1.51, 6.78, 29.39], [4.09, 5.69, 29.1], [3.59, 8.22, 28.75], [-0.71, 8.05, 28.36], [4.89, 10.38, 28.23], [-0.17, 9.89, 27.76], [0.53, 6.6, 27.68], [1.71, 9.45, 27.25], [1.66, 5.08, 27.18], [3.11, 11.63, 26.78], [3.02, 7.66, 25.82], [-0.21, 6.48, 25.82], [1.4, 8.7, 25.44]], "largest_force_eV_per_A": 0.058}, "notes_on_the_results": {"warnings": ["The slab of SrAu₂O₄ carries a field, by which its levels are put 0.22 eV lower at the interface than in its middle. The values are less sure for that.", "Alone, the slab of SrAu₂O₄ has states deep in its gap, as a face that isn't fully reconstructed does. Its bare levels, the dipole and the work may therefore be far from a real surface's, and so may the line-up where the crystals hardly bond.", "The joined cell has rearranged, moving an atom of O in ZrMo₂O₈ by 1.3 Å and an atom of O in SrAu₂O₄ by 1.3 Å, and another search could end elsewhere.", "The crystals have begun to react or mix, and the values include that. These atoms have lost at least half of their shortest bonds to their own crystal, and are bonded to the other: 1 O of ZrMo₂O₈ (from Zr to Au)."]}, "run_times": ["structure search with the learned potential PET-MAD and D3 (258 atoms): 783 s on 16 vCPUs (AMD EPYC).", "r²SCAN+rVV10 potentials and edges of a bulk crystal in our DFT code, 2 runs (14 to 22 atoms): 7 to 9 s each on 16 vCPUs (AMD EPYC).", "HSE06 band edges of a bulk crystal in our DFT code (22 atoms): 20 s on 60 vCPUs (AMD EPYC).", "HSE06 band edges of a bulk crystal in our DFT code (14 atoms): 14 s on 16 vCPUs (AMD EPYC).", "r²SCAN+rVV10 relaxation of a slab in our DFT code, 3 runs (126 to 258 atoms): 94 to 1,973 s each on 16 vCPUs (AMD EPYC, Intel Xeon).", "r²SCAN+rVV10 single point of a slab in our DFT code, 3 runs (126 to 258 atoms): 122 to 459 s each on 16 vCPUs (Intel Xeon)."]}